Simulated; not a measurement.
{"material": "I-42d ZnSiAs₂(110) on Fdd2 Au₂O₃(010)", "family": "junctions of semiconductors and insulators", "design": {"substrate": "Au2O3", "film": "ZnSiAs2", "fit": 1}, "method": "One abrupt interface between two stoichiometric slabs in vacuum, at 0 K, with the film strained to the substrate. Indices are on the axes of each space group's standard setting. Each crystal was relaxed beforehand in r²SCAN+rVV10 in VASP. The learned potential PET-MAD ranked its faces and endings, and with D3 chose the arrangement, and but for magnetic metals and some other magnets set the film's thinning and inner displacements and each slab's far face, which DFT holds as they are. r²SCAN+rVV10 in our DFT code (PAW, 480 eV, dipole correction) relaxed up to 6 Å on each side of the interface, and the same atoms of each slab alone, for up to three pairs of endings. The values are those of the pair with the highest work of separation less the cost of its two cuts, which is the potential's less what the bare slabs gain in DFT. Band edges are those of the unstrained bulk crystals in HSE06, plus any spin–orbit shift from r²SCAN in VASP, lined up by the atoms' potentials in each slab's middle, and followed to the interface along any field there.", "check_against_measurements": {"summary": "The valence offsets were compared with published measurements on 103 pairs, whatever face was measured, and the conduction offsets on 40, many of them derived from measured gaps. They were 0.91 and 0.93 eV off (root mean square). Half of the valence offsets were within 0.38 eV, but 19 missed by over 1 eV, and the worst by 3.9 eV. Sorted afterwards, those with a face that is said to be made neutral by a partly filled plane, or with a warning of a field, did no better than predicting no change, and those with a gap of over 6 eV were about 1.2 eV off. The work and the dipole are unchecked. About a fifth of the library was added after this comparison: most of its magnets, ordered alloys and semimetals, every crystal of over 24 atoms, and those with Pr, Nd or a noble gas.", "properties": {"valence offset": {"bar": "missed, with a mean error in a change of 0.92 eV, against a bar of 0.35 and 1.76 for predicting no change", "least_change_taken_as_resolved": "0.95 eV"}, "conduction offset": {"bar": "missed, with a mean error in a change of 0.70 eV, against a bar of 0.35 and 1.42 for predicting no change", "least_change_taken_as_resolved": "0.95 eV"}}}, "known_limit": "Our DFT code often warns that a k-mesh, which is shifted off Γ, lacks the crystal's symmetry. For 107 bulk crystals with that warning, the HSE06 gaps were within 0.1 eV of VASP's. Its effect on the slabs is untested.", "warnings": ["Nothing tests how far the two crystals would react in time, or whether this interface could be grown. Other faces, endings or oxygen contents can give very different values."], "caution": "Some of these results are doubtful; see the notes after them.", "substrate": {"formula": "Au2O3", "space_group": "Fdd2", "lattice_lengths_A": [10.542, 12.862, 3.847], "face": "(010)", "cells_in_the_ending": 1, "outer_planes_before_relaxing": "O, Au at 0.5 Å, O at 1.1 Å, Au at 1.6 Å", "on_the_relaxed_bare_face": "each element's outermost atom lies at a depth of 0.0 Å for O and 0.5 Å for Au", "hse06_gap_eV": 2.5, "r2scan_rvv10_gap_without_spin_orbit_coupling_eV": 1.28, "spin_orbit_coupling_included": true, "bare_ionisation_energy_eV": 7.56, "bare_electron_affinity_eV": 5.06}, "film": {"formula": "ZnSiAs2", "space_group": "I-42d", "lattice_lengths_A": [5.592, 5.592, 10.902], "face": "(110)", "cells_in_the_ending": 1, "outer_planes_before_relaxing": "ZnSiAs₂, ZnSiAs₂ at 2.0 Å", "on_the_relaxed_bare_face": "each element's outermost atom lies at a depth of 0.0 Å for As, 0.9 Å for Zn and 0.9 Å for Si", "note": "The lattice lengths are the unstrained crystal's, and the bare levels the strained film's.", "hse06_gap_eV": 1.69, "r2scan_rvv10_gap_without_spin_orbit_coupling_eV": 1.37, "spin_orbit_coupling_included": true, "bare_ionisation_energy_eV": 5.28, "bare_electron_affinity_eV": 3.59}, "fit": "2 cells of ZnSiAs₂(110) on 4 of Au₂O₃(010), with [1-10] along [001], in 81.1 Å² and 236 atoms; the film is strained by −2.7% and −3.3% in the plane and +1.9% along its normal", "values": {"valence_offset_eV": 1.3, "conduction_offset_eV": 0.49, "work_of_separation_J_per_m2": 3.09, "shortest_distance_across_A": 1.7, "interface_dipole_eV": -0.98, "alignment": "staggered (type II), with the lower conduction edge in Au₂O₃ and the higher valence edge in ZnSiAs₂"}, "standard_errors": {}, "definitions": {"valence_offset_eV": "The film's valence edge less the substrate's.", "conduction_offset_eV": "The film's conduction edge less the substrate's.", "work_of_separation_J_per_m2": "The energy to part the interface into two relaxed slabs, with the film still strained.", "shortest_distance_across_A": "The shortest distance between an atom of the substrate and one of the film.", "interface_dipole_eV": "How far joining raises the film's levels against the substrate's, from where a common vacuum level puts them."}, "search": ["the learned potential PET-MAD, with D3's dispersion, relaxed 32 placings, and has a work of separation of 3.21 J/m² for this one", "Au₂O₃ ends, before relaxing and in one cell of its face, in O, Au at 0.5 Å, O at 1.1 Å, Au at 1.6 Å", "ZnSiAs₂ ends, before relaxing and in one cell of its face, in ZnSiAs₂, ZnSiAs₂ at 2.0 Å"], "other_endings": [], "bonding": "shortest distance across 1.70 Å (Si–O, the film's atom first); contacts within 1.17 times their covalent radii and 0.7 Å of both atoms' shortest: Si–O 4.9 per nm² at 1.70–1.80 Å, Zn–O 3.7 per nm² at 1.94–2.03 Å, As–Au 3.7 per nm² at 2.41–2.43 Å", "structure": {"cell_A": [[-7.694, 0.0, 0.0], [0.0, -10.542, 0.0], [0.0, 0.0, 60.48]], "symbols": "O Au O Au O O Au O Au O O Au O Au O O Au O Au O O Au O Au O O Au O Au O O Au O Au O O Au O Au O O Au O Au O O Au O Au O O Au O Au O O Au O Au O O Au O Au O O Au O Au O O Au O Au O O Au O Au O O Au O Au O O Au O Au O O Au O Au O O Au O Au O O Au O Au O O Au O Au O O Au O Au O O Au O Au O O Au O Au O O Au O Au O O Au O Au O O Au O Au O As Zn Si As As Zn Si As As Zn Si As As Zn Si As As Zn Si As As Zn Si As As Zn Si As As Zn Si As As Zn Si As As Zn Si As As Zn Si As As Zn Si As As Zn Si As As Zn Si As As Zn Si As As Zn Si As As Zn Si As As Zn Si As As Zn Si As As Zn Si As As Zn Si As As Zn Si As As Zn Si As As Zn Si As", "substrate_atoms": 140, "positions_from_the_learned_potential_A": [[-6.6, -2.61, 7.52], [-5.21, -3.88, 8.03], [-3.85, -5.28, 8.3], [-6.93, -1.42, 9.04], [-4.44, -2.82, 9.66], [-7.24, -0.18, 10.67], [-3.89, -4.04, 11.16], [-6.49, -2.64, 11.75], [-3.87, -1.23, 12.32], [-3.36, -5.08, 12.79], [-4.33, -2.44, 13.89], [-2.91, -3.87, 14.36], [-5.51, -5.27, 14.95], [-4.83, -1.4, 15.54], [-6.25, -2.83, 16.01], [-5.29, -0.19, 17.11], [-5.79, -4.04, 17.58], [-4.55, -2.64, 18.17], [-5.79, -1.23, 18.75], [-5.29, -5.08, 19.22], [-6.25, -2.44, 20.32], [-4.83, -3.87, 20.79], [-3.59, -5.27, 21.38], [-6.75, -1.4, 21.97], [-4.33, -2.83, 22.44], [-7.21, -0.19, 23.54], [-3.88, -4.03, 24.0], [-6.44, -2.65, 24.57], [-3.91, -1.2, 25.2], [-3.39, -5.1, 25.63], [-4.41, -2.39, 26.75], [-3.02, -3.82, 27.15], [-5.72, -5.14, 28.57], [-4.87, -1.47, 28.65], [-6.32, -2.86, 29.1], [-2.75, -2.61, 7.52], [-1.36, -3.88, 8.03], [-0.0, -5.28, 8.3], [-3.08, -1.42, 9.04], [-0.6, -2.82, 9.66], [-3.39, -0.18, 10.67], [-0.05, -4.04, 11.16], [-2.64, -2.64, 11.75], [-0.03, -1.23, 12.32], [-7.21, -5.08, 12.79], [-0.48, -2.44, 13.89], [-6.75, -3.87, 14.36], [-1.66, -5.27, 14.95], [-0.98, -1.4, 15.54], [-2.4, -2.83, 16.01], [-1.44, -0.19, 17.11], [-1.94, -4.04, 17.58], [-0.7, -2.64, 18.17], [-1.94, -1.23, 18.75], [-1.44, -5.08, 19.22], [-2.4, -2.44, 20.32], [-0.98, -3.87, 20.79], [-7.43, -5.27, 21.38], [-2.91, -1.4, 21.97], [-0.48, -2.83, 22.44], [-3.36, -0.19, 23.54], [-0.02, -4.04, 24.01], [-2.67, -2.61, 24.61], [-7.69, -1.26, 25.15], [-7.2, -5.07, 25.7], [-0.47, -2.48, 26.67], [-6.82, -3.86, 27.3], [-1.78, -5.19, 27.86], [-1.07, -1.44, 28.43], [-2.52, -2.78, 28.82], [-4.68, -7.88, 7.52], [-3.28, -9.15, 8.03], [-1.93, -0.0, 8.3], [-5.01, -6.69, 9.04], [-2.52, -8.09, 9.66], [-5.31, -5.45, 10.67], [-1.97, -9.31, 11.16], [-4.56, -7.91, 11.75], [-1.95, -6.51, 12.32], [-1.44, -10.35, 12.79], [-2.4, -7.71, 13.89], [-0.98, -9.14, 14.36], [-3.59, 0.0, 14.95], [-2.91, -6.67, 15.54], [-4.33, -8.1, 16.01], [-3.36, -5.46, 17.11], [-3.87, -9.31, 17.58], [-2.62, -7.91, 18.17], [-3.87, -6.51, 18.75], [-3.36, -10.35, 19.22], [-4.33, -7.71, 20.32], [-2.91, -9.14, 20.79], [-1.66, 0.0, 21.38], [-4.83, -6.67, 21.97], [-2.4, -8.1, 22.44], [-5.29, -5.46, 23.54], [-1.93, -9.32, 23.99], [-4.55, -7.89, 24.62], [-1.93, -6.55, 25.18], [-1.42, -10.38, 25.63], [-2.36, -7.81, 26.68], [-0.97, -9.18, 27.19], [-3.62, -10.43, 28.28], [-3.01, -6.61, 28.6], [-4.16, -8.21, 29.19], [-0.83, -7.88, 7.52], [-7.13, -9.15, 8.03], [-5.77, -0.0, 8.3], [-1.16, -6.69, 9.04], [-6.37, -8.09, 9.66], [-1.47, -5.45, 10.67], [-5.82, -9.31, 11.16], [-0.72, -7.91, 11.75], [-5.8, -6.51, 12.32], [-5.29, -10.35, 12.79], [-6.25, -7.71, 13.89], [-4.83, -9.14, 14.36], [-7.43, 0.0, 14.95], [-6.75, -6.67, 15.54], [-0.48, -8.1, 16.01], [-7.21, -5.46, 17.11], [-0.02, -9.31, 17.58], [-6.47, -7.91, 18.17], [-0.02, -6.51, 18.75], [-7.21, -10.35, 19.22], [-0.48, -7.71, 20.32], [-6.75, -9.14, 20.79], [-5.51, 0.0, 21.38], [-0.98, -6.67, 21.97], [-6.25, -8.1, 22.44], [-1.44, -5.46, 23.54], [-5.8, -9.28, 24.03], [-0.67, -7.92, 24.57], [-5.78, -6.48, 25.21], [-5.28, -10.28, 25.73], [-6.17, -7.63, 26.84], [-4.82, -9.06, 27.31], [-7.42, -0.01, 28.03], [-6.96, -6.75, 28.62], [-0.57, -8.2, 28.89], [-3.01, -8.39, 52.96], [-4.96, -1.97, 52.1], [-0.93, -2.07, 52.09], [-2.9, -3.18, 52.62], [-1.09, -0.34, 50.54], [-3.02, -9.39, 50.66], [-3.02, -4.27, 50.54], [-4.94, -0.3, 50.4], [-3.03, -2.98, 48.55], [-1.08, -1.6, 48.45], [-4.9, -1.61, 48.47], [-2.94, -8.23, 48.46], [-4.87, -0.32, 46.53], [-2.98, -4.22, 46.48], [-2.99, -9.51, 46.47], [-1.1, -0.31, 46.42], [-3.02, -8.22, 44.52], [-4.91, -1.59, 44.46], [-1.07, -1.6, 44.46], [-2.95, -2.96, 44.41], [-1.03, -0.32, 42.5], [-2.98, -9.49, 42.45], [-2.99, -4.24, 42.45], [-4.95, -0.31, 42.39], [-3.02, -2.94, 40.49], [-1.06, -1.59, 40.43], [-4.91, -1.6, 40.43], [-2.95, -8.23, 40.38], [-4.87, -0.32, 38.47], [-2.98, -4.22, 38.42], [-2.99, -9.51, 38.42], [-1.1, -0.31, 38.36], [-3.02, -8.22, 36.46], [-4.91, -1.59, 36.4], [-1.07, -1.6, 36.4], [-2.95, -2.96, 36.35], [-1.01, -0.33, 34.41], [-2.89, -9.36, 34.26], [-3.02, -4.29, 34.44], [-4.85, -0.23, 34.42], [-3.23, -3.0, 32.49], [-1.15, -1.69, 32.36], [-5.12, -1.58, 32.54], [-2.81, -8.26, 32.08], [-5.32, -0.18, 30.66], [-7.34, -9.56, 29.98], [-3.46, -9.6, 29.84], [-1.58, -0.25, 30.49], [-6.86, -3.12, 52.96], [-1.11, -7.24, 52.1], [-4.78, -7.34, 52.09], [-6.75, -8.45, 52.62], [-4.94, -5.61, 50.54], [-6.86, -4.12, 50.66], [-6.87, -9.54, 50.54], [-1.09, -5.57, 50.4], [-6.88, -8.25, 48.55], [-4.93, -6.87, 48.45], [-1.05, -6.88, 48.47], [-6.79, -2.96, 48.46], [-1.03, -5.59, 46.53], [-6.83, -9.49, 46.48], [-6.84, -4.24, 46.47], [-4.95, -5.58, 46.42], [-6.87, -2.94, 44.52], [-1.06, -6.86, 44.46], [-4.91, -6.87, 44.46], [-6.8, -8.23, 44.41], [-4.87, -5.59, 42.5], [-6.83, -4.22, 42.45], [-6.84, -9.51, 42.45], [-1.1, -5.58, 42.39], [-6.87, -8.22, 40.49], [-4.91, -6.86, 40.43], [-1.07, -6.87, 40.43], [-6.8, -2.96, 40.38], [-1.03, -5.59, 38.47], [-6.83, -9.49, 38.42], [-6.84, -4.24, 38.42], [-4.95, -5.58, 38.36], [-6.87, -2.94, 36.46], [-1.06, -6.86, 36.4], [-4.91, -6.87, 36.4], [-6.8, -8.23, 36.35], [-4.93, -5.58, 34.5], [-6.87, -4.15, 34.34], [-6.78, -9.5, 34.36], [-1.09, -5.6, 34.32], [-6.67, -8.26, 32.35], [-4.66, -6.81, 32.46], [-0.9, -6.97, 32.39], [-6.86, -3.01, 32.2], [-0.09, -5.58, 30.59], [-1.86, -4.36, 29.69], [-5.93, -4.2, 30.06], [-3.89, -4.91, 30.95]], "relaxed_positions_A": [[-6.6, -2.61, 7.52], [-5.21, -3.88, 8.03], [-3.85, -5.28, 8.3], [-6.93, -1.42, 9.04], [-4.44, -2.82, 9.66], [-7.24, -0.18, 10.67], [-3.89, -4.04, 11.16], [-6.49, -2.64, 11.75], [-3.87, -1.23, 12.32], [-3.36, -5.08, 12.79], [-4.33, -2.44, 13.89], [-2.91, -3.87, 14.36], [-5.51, -5.27, 14.95], [-4.83, -1.4, 15.54], [-6.25, -2.83, 16.01], [-5.29, -0.19, 17.11], [-5.79, -4.04, 17.58], [-4.55, -2.64, 18.17], [-5.79, -1.23, 18.75], [-5.29, -5.08, 19.22], [-6.25, -2.44, 20.32], [-4.83, -3.87, 20.79], [-3.59, -5.27, 21.38], [-6.75, -1.4, 21.97], [-4.33, -2.83, 22.44], [-7.21, -0.19, 23.54], [-3.88, -4.04, 23.99], [-6.44, -2.67, 24.56], [-3.91, -1.2, 25.19], [-3.4, -5.11, 25.61], [-4.43, -2.38, 26.73], [-3.04, -3.83, 27.13], [-5.76, -5.14, 28.52], [-4.89, -1.46, 28.63], [-6.34, -2.87, 29.07], [-2.75, -2.61, 7.52], [-1.36, -3.88, 8.03], [-0.0, -5.28, 8.3], [-3.08, -1.42, 9.04], [-0.6, -2.82, 9.66], [-3.39, -0.18, 10.67], [-0.05, -4.04, 11.16], [-2.64, -2.64, 11.75], [-0.03, -1.23, 12.32], [-7.21, -5.08, 12.79], [-0.48, -2.44, 13.89], [-6.75, -3.87, 14.36], [-1.66, -5.27, 14.95], [-0.98, -1.4, 15.54], [-2.4, -2.83, 16.01], [-1.44, -0.19, 17.11], [-1.94, -4.04, 17.58], [-0.7, -2.64, 18.17], [-1.94, -1.23, 18.75], [-1.44, -5.08, 19.22], [-2.4, -2.44, 20.32], [-0.98, -3.87, 20.79], [-7.43, -5.27, 21.38], [-2.91, -1.4, 21.97], [-0.48, -2.83, 22.44], [-3.36, -0.19, 23.54], [-0.02, -4.05, 24.0], [-2.69, -2.61, 24.6], [-7.69, -1.28, 25.14], [-7.19, -5.07, 25.7], [-0.49, -2.5, 26.62], [-6.82, -3.85, 27.28], [-1.81, -5.2, 27.82], [-1.09, -1.46, 28.4], [-2.55, -2.79, 28.79], [-4.68, -7.88, 7.52], [-3.28, -9.15, 8.03], [-1.93, -0.0, 8.3], [-5.01, -6.69, 9.04], [-2.52, -8.09, 9.66], [-5.31, -5.45, 10.67], [-1.97, -9.31, 11.16], [-4.56, -7.91, 11.75], [-1.95, -6.51, 12.32], [-1.44, -10.35, 12.79], [-2.4, -7.71, 13.89], [-0.98, -9.14, 14.36], [-3.59, 0.0, 14.95], [-2.91, -6.67, 15.54], [-4.33, -8.1, 16.01], [-3.36, -5.46, 17.11], [-3.87, -9.31, 17.58], [-2.62, -7.91, 18.17], [-3.87, -6.51, 18.75], [-3.36, -10.35, 19.22], [-4.33, -7.71, 20.32], [-2.91, -9.14, 20.79], [-1.66, 0.0, 21.38], [-4.83, -6.67, 21.97], [-2.4, -8.1, 22.44], [-5.29, -5.46, 23.54], [-1.93, -9.33, 23.98], [-4.56, -7.89, 24.61], [-1.93, -6.57, 25.16], [-1.41, -10.41, 25.61], [-2.34, -7.85, 26.63], [-0.95, -9.21, 27.16], [-3.64, -10.43, 28.28], [-3.05, -6.63, 28.55], [-4.21, -8.22, 29.15], [-0.83, -7.88, 7.52], [-7.13, -9.15, 8.03], [-5.77, -0.0, 8.3], [-1.16, -6.69, 9.04], [-6.37, -8.09, 9.66], [-1.47, -5.45, 10.67], [-5.82, -9.31, 11.16], [-0.72, -7.91, 11.75], [-5.8, -6.51, 12.32], [-5.29, -10.35, 12.79], [-6.25, -7.71, 13.89], [-4.83, -9.14, 14.36], [-7.43, 0.0, 14.95], [-6.75, -6.67, 15.54], [-0.48, -8.1, 16.01], [-7.21, -5.46, 17.11], [-0.02, -9.31, 17.58], [-6.47, -7.91, 18.17], [-0.02, -6.51, 18.75], [-7.21, -10.35, 19.22], [-0.48, -7.71, 20.32], [-6.75, -9.14, 20.79], [-5.51, 0.0, 21.38], [-0.98, -6.67, 21.97], [-6.25, -8.1, 22.44], [-1.44, -5.46, 23.54], [-5.8, -9.28, 24.03], [-0.67, -7.93, 24.54], [-5.77, -6.48, 25.21], [-5.28, -10.27, 25.73], [-6.18, -7.64, 26.81], [-4.83, -9.07, 27.32], [-7.43, -0.04, 27.99], [-7.0, -6.75, 28.58], [-0.56, -8.23, 28.85], [-3.03, -8.4, 52.97], [-4.98, -1.98, 52.11], [-0.96, -2.09, 52.1], [-2.93, -3.2, 52.63], [-1.11, -0.35, 50.55], [-3.04, -9.41, 50.67], [-3.04, -4.29, 50.54], [-4.96, -0.31, 50.41], [-3.05, -3.0, 48.55], [-1.1, -1.62, 48.46], [-4.92, -1.63, 48.48], [-2.97, -8.25, 48.47], [-4.9, -0.34, 46.54], [-3.01, -4.24, 46.49], [-3.01, -9.53, 46.48], [-1.12, -0.32, 46.43], [-3.05, -8.23, 44.52], [-4.93, -1.6, 44.46], [-1.09, -1.62, 44.47], [-2.97, -2.97, 44.42], [-1.05, -0.34, 42.51], [-3.01, -9.51, 42.46], [-3.01, -4.25, 42.45], [-4.97, -0.32, 42.4], [-3.05, -2.96, 40.5], [-1.08, -1.6, 40.43], [-4.94, -1.62, 40.44], [-2.97, -8.24, 40.39], [-4.9, -0.34, 38.48], [-3.01, -4.24, 38.43], [-3.01, -9.53, 38.42], [-1.12, -0.32, 38.37], [-3.05, -8.23, 36.47], [-4.93, -1.6, 36.4], [-1.09, -1.62, 36.41], [-2.97, -2.97, 36.36], [-1.04, -0.36, 34.41], [-2.92, -9.38, 34.26], [-3.05, -4.3, 34.45], [-4.89, -0.24, 34.43], [-3.25, -3.01, 32.49], [-1.17, -1.71, 32.35], [-5.13, -1.57, 32.56], [-2.88, -8.27, 32.06], [-5.35, -0.19, 30.66], [-7.36, -9.57, 29.98], [-3.49, -9.58, 29.87], [-1.6, -0.28, 30.45], [-6.88, -3.13, 52.97], [-1.13, -7.26, 52.11], [-4.8, -7.36, 52.1], [-6.77, -8.47, 52.63], [-4.96, -5.62, 50.55], [-6.89, -4.14, 50.67], [-6.89, -9.56, 50.54], [-1.11, -5.58, 50.41], [-6.9, -8.27, 48.55], [-4.95, -6.89, 48.46], [-1.07, -6.9, 48.48], [-6.81, -2.97, 48.47], [-1.05, -5.61, 46.54], [-6.85, -9.51, 46.49], [-6.86, -4.25, 46.48], [-4.97, -5.6, 46.43], [-6.89, -2.96, 44.52], [-1.08, -6.87, 44.46], [-4.94, -6.89, 44.47], [-6.82, -8.24, 44.42], [-4.9, -5.61, 42.51], [-6.85, -4.24, 42.46], [-6.86, -9.53, 42.45], [-1.12, -5.6, 42.4], [-6.89, -8.23, 40.5], [-4.93, -6.87, 40.43], [-1.09, -6.89, 40.44], [-6.82, -2.97, 40.39], [-1.05, -5.61, 38.48], [-6.85, -9.51, 38.43], [-6.86, -4.25, 38.42], [-4.97, -5.6, 38.37], [-6.89, -2.96, 36.47], [-1.08, -6.87, 36.4], [-4.94, -6.89, 36.41], [-6.82, -8.24, 36.36], [-4.95, -5.6, 34.5], [-6.89, -4.18, 34.34], [-6.82, -9.51, 34.36], [-1.13, -5.62, 34.29], [-6.71, -8.27, 32.35], [-4.72, -6.8, 32.43], [-0.94, -6.98, 32.35], [-6.86, -3.02, 32.2], [-0.14, -5.58, 30.54], [-1.96, -4.4, 29.68], [-5.96, -4.21, 30.03], [-3.94, -4.89, 30.98]], "largest_force_eV_per_A": 0.012}, "notes_on_the_results": {"warnings": ["The slab of Au₂O₃ carries a field, by which its levels are put 0.22 eV lower at the interface than in its middle. The values are less sure for that.", "Alone, the slab of Au₂O₃ has states deep in its gap, as a face that isn't fully reconstructed does. Its bare levels, the dipole and the work may therefore be far from a real surface's, and so may the line-up where the crystals hardly bond.", "The joined cell has rearranged, moving an atom of As in ZnSiAs₂ by 1.4 Å, and another search could end elsewhere."]}, "run_times": ["structure search with the learned potential PET-MAD and D3 (236 atoms): 622 s on 16 vCPUs (AMD EPYC).", "r²SCAN+rVV10 potentials and edges of a bulk crystal in our DFT code, 2 runs (8 to 10 atoms): 8 to 10 s each on 16 vCPUs (AMD EPYC).", "HSE06 band edges of a bulk crystal in our DFT code, 2 runs (8 to 10 atoms): 13 to 18 s each on 16 vCPUs (AMD EPYC, Intel Xeon).", "r²SCAN+rVV10 relaxation of a slab in our DFT code, 3 runs (96 to 236 atoms): 130 to 1,470 s each on 16 vCPUs (Intel Xeon).", "r²SCAN+rVV10 single point of a slab in our DFT code, 3 runs (96 to 236 atoms): 84 to 546 s each on 16 vCPUs (Intel Xeon)."]}